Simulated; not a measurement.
{"property": "segregation of a dopant, solute or vacancy to a planar fault", "host": "CdSe", "host_structure": "wurtzite", "fault": "I2 stacking fault on (0 0 0 1)", "guest": "Zn on a site of Cd, neutral", "series": ["Guests on sites of Cd at the I2 stacking fault on (0 0 0 1) in wurtzite CdSe"], "definition": "A segregation energy is that of the cell with the guest at a site, less that with it at the reference, 13.7 Å from the fault's middle. A negative one means that the fault binds the guest. The record is for this charge alone, which needn't be the stable one.", "method": "r²SCAN in VASP 6.6.1, with plane waves and PAW, in a fixed periodic cell of 192 sites, in which the faults lie 28 Å apart and the guest 15.1 Å from its images. The learned potential PET-MAD, which knows no charge, relaxed 20 starts, with the guest or its neighbours pushed off each site. r²SCAN relaxed every atom, from each ideal site, shaken and without symmetry. It took the PAW files Se, Cd and Zn, and our own optimiser moved the atoms. Any Bader charges are critic2's, on VASP's grid, and any moments are within the PAW spheres. The plane waves had a cutoff of 350 eV, with Gaussian smearing of 0.01 eV, and energies are taken to zero width. The k-mesh was 2×2×1, shifted off Γ. Each final structure was run with and without spin, unless it had closed shells and a gap of over 0.4 eV, and the lower state kept. HSE06 and PBEsol repeated the main sites as single points on r²SCAN's structures, at 350 and 350 eV. The structures were scaled by 0.992 for PBEsol, which brings the pure host to that functional's own volume. HSE06 began from r²SCAN's spin, at the one k-point (¼, ¼, ¼) and with a coarser grid for the orbitals, and its energies add r²SCAN's change from those to its own mesh and grid. There is no spin–orbit coupling, and no vibration or temperature. Neighbours are listed out to 3.24 Å, or to 1.22 times the nearest one's distance if that is more. The clean fault's and the perfect crystal's values are from smaller cells, with their own meshes and cutoffs.", "known_errors": "No segregation energy has been checked against a measurement. Wider or longer cells moved ten guests' energies by 0.003 eV (3%) on average, and at most by 0.019. A search with about three times the starts, and harder shakes, changed one of 32 cases drawn at random by over 0.01 eV: an interstitial H, by 0.08. None of those guests had a lone pair. Any checks and tests that are quoted were made in another program, our DFT code, on like cells. On 33 cases in semiconductors, the two programs' segregation energies differed on average by 0.005 eV (2%) in r²SCAN and 0.004 (2%) in HSE06, and at most by 0.04 of 1.5 eV.", "segregation_energy_on_the_site_nearest_the_fault's_middle_eV": {"r2SCAN": -0.006, "HSE06": -0.003, "PBEsol": -0.005}, "agreement": "Every method is within 0.01 of zero.", "lowest_site_near_the_fault": {"height_ang": -3.11, "segregation_energy_eV": {"r2SCAN": -0.007, "HSE06": -0.001, "PBEsol": -0.008}}, "sites": [{"height_ang": 0.44, "segregation_energy_eV": {"r2SCAN": -0.006, "HSE06": -0.003, "PBEsol": -0.005}, "r2SCAN": {"without_the_guest": {"stacking": "cubic", "neighbours_ang": "4 Se at 2.660"}, "neighbours_ang": "4 Se at 2.487", "move_off_the_site_ang": 0.0, "bader_charge_e": 0.8, "gap_on_a_mesh_that_misses_the_band_edges_eV": 1.76}}, {"height_ang": -3.11, "segregation_energy_eV": {"r2SCAN": -0.007, "HSE06": -0.001, "PBEsol": -0.008}, "r2SCAN": {"without_the_guest": {"stacking": "cubic", "neighbours_ang": "3 Se at 2.658, 1 Se at 2.663"}, "neighbours_ang": "4 Se at 2.486", "move_off_the_site_ang": 0.0, "bader_charge_e": 0.8, "gap_on_a_mesh_that_misses_the_band_edges_eV": 1.77}}, {"height_ang": 3.98, "segregation_energy_eV": {"r2SCAN": 0.001}, "r2SCAN": {"without_the_guest": {"stacking": "hexagonal", "neighbours_ang": "4 Se at 2.662"}, "neighbours_ang": "3 Se at 2.488, 1 Se at 2.496", "move_off_the_site_ang": 0.0, "bader_charge_e": 0.8, "gap_on_a_mesh_that_misses_the_band_edges_eV": 1.76}}, {"height_ang": 11.07, "segregation_energy_eV": {"r2SCAN": 0.0}, "r2SCAN": {"without_the_guest": {"stacking": "hexagonal", "neighbours_ang": "4 Se at 2.661"}, "neighbours_ang": "3 Se at 2.486, 1 Se at 2.496", "move_off_the_site_ang": 0.0, "bader_charge_e": 0.8, "gap_on_a_mesh_that_misses_the_band_edges_eV": 1.76}}, {"height_ang": -13.74, "role": "the reference", "stands_at_eV": 0.0, "r2SCAN": {"without_the_guest": {"stacking": "hexagonal", "neighbours_ang": "4 Se at 2.661"}, "neighbours_ang": "3 Se at 2.486, 1 Se at 2.496", "move_off_the_site_ang": 0.01, "bader_charge_e": 0.8, "gap_on_a_mesh_that_misses_the_band_edges_eV": 1.76}}], "change_in_the_fault's_energy_for_each_percent_of_those_sites_mJ_per_m2": {"about": "It's an estimate for dilute guests spread at random, with no segregation. One part sums the energies on the 3 atomic planes of Cd nearest the fault, and is uncertain by about 0.1, from the reference alone. The other is from the fault's own stress, as each per cent changes the lattice by −0.08%, taken as alike along all axes.", "r2SCAN": -0.2, "its_parts": {"from_the_sites": -0.1, "from_the_lattice": -0.1}}, "relaxation_volume_at_the_reference_from_the_cell's_pressure_r2SCAN_ang3": -13.9, "clean_fault_r2SCAN": {"energy_mJ_per_m2": 1.7, "expansion_along_the_normal_ang": 0.0, "volume_for_each_site_ang3": 29.0}, "perfect_crystal_r2SCAN": {"space_group": "P6_3mc (186)", "unstrained_cell_to_which_the_indices_refer": {"a_ang": 4.347, "b_ang": 4.347, "c_ang": 7.089, "alpha": 90.0, "beta": 90.0, "gamma": 120.0}, "bulk_modulus_at_fixed_shape_and_sites_GPa": 52, "unstrained_gap_on_its_own_denser_mesh_eV": 1.08}, "structures_r2SCAN": {"about": "The atoms are those nearest the guest, in Å from it, with z along the fault's normal.", "cell_ang": [[13.04, -7.529, 0.0], [0.0, 15.057, 0.0], [-2.173, -1.255, 28.355]], "at_a_height_of_0.44_ang": ["Zn 0.000 0.000 0.000", "Se 2.034 -1.173 -0.816", "Se -2.035 -1.174 -0.816", "Se 0.000 2.350 -0.816", "Se -0.002 0.002 2.489", "Cd -2.143 -1.237 -3.487", "Cd 0.001 2.476 -3.487", "Cd 2.146 -1.238 -3.487", "Cd -0.001 -2.471 3.502", "Cd 2.140 1.239 3.501", "Cd -2.144 1.239 3.502", "Cd -2.146 -3.718 0.002", "Cd 2.146 -3.718 0.002", "Cd 4.294 0.003 0.002", "Cd -4.294 0.003 0.002", "Cd 2.148 3.719 0.002", "Cd -2.148 3.719 0.002"], "at_the_reference": ["Zn 0.000 0.000 0.000", "Se 2.034 1.174 -0.817", "Se 0.003 -2.348 -0.819", "Se -2.032 1.177 -0.819", "Se 0.006 0.003 2.496", "Cd 2.146 1.237 -3.489", "Cd 0.001 -2.478 -3.490", "Cd -2.145 1.238 -3.491", "Cd -2.136 1.241 3.505", "Cd 0.007 -2.471 3.505", "Cd -2.147 -3.714 0.002", "Cd -4.290 -0.002 0.002", "Cd 2.154 -3.714 0.002", "Cd 2.148 1.239 3.506", "Cd 2.145 3.720 0.003", "Cd -2.140 3.722 0.002", "Cd 4.295 -0.003 0.003", "Se 0.001 -0.001 -4.443"]}, "run_times": ["r²SCAN relaxation of the perfect crystal, in VASP (4 atoms): 225 s on 16 vCPUs (AMD EPYC).", "r²SCAN relaxation of a fault, with single points of it and of the perfect crystal, in VASP (16 atoms): 248 s on 32 vCPUs (AMD EPYC).", "a search of a guest's sites and forms on the learned potential PET-MAD (192 atoms): 113 s on 16 vCPUs (AMD EPYC).", "r²SCAN runs of the wide cell without a guest, in VASP, 2 runs (192 atoms): 1,470 to 6,526 s each on 32 vCPUs (AMD EPYC, Intel Xeon).", "r²SCAN relaxation and single point of a guest at one site, in VASP, 5 runs (192 atoms): 12,227 to 21,747 s each on 32 vCPUs (AMD EPYC, Intel Xeon).", "HSE06 single points on r²SCAN's structures, in VASP, 3 runs (192 atoms): 8,913 to 13,449 s each on 32 vCPUs (AMD EPYC, Intel Xeon).", "PBEsol search for the perfect crystal's volume, in VASP (4 atoms): 29 s on 16 vCPUs (Intel Xeon).", "PBEsol single points on r²SCAN's structures, in VASP, 3 runs (192 atoms): 719 to 939 s each on 32 vCPUs (AMD EPYC)."]}